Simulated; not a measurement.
{"material": "P2₁/c La₂SiO₅(100) on I4/mmm Ca₂ZnN₂(001)", "family": "junctions of semiconductors and insulators", "design": {"substrate": "Ca2ZnN2", "film": "La2SiO5", "fit": 1}, "method": "One abrupt interface between two stoichiometric slabs in vacuum, at 0 K, with the film strained to the substrate. Indices are on the axes of each space group's standard setting. Each crystal was relaxed beforehand in r²SCAN+rVV10 in VASP. The learned potential PET-MAD ranked its faces and endings, and with D3 chose the arrangement, and but for magnetic metals and some other magnets set the film's thinning and inner displacements and each slab's far face, which DFT holds as they are. r²SCAN+rVV10 in our DFT code (PAW, 480 eV, dipole correction) relaxed up to 6 Å on each side of the interface, and the same atoms of each slab alone, for up to three pairs of endings. The values are those of the pair with the highest work of separation less the cost of its two cuts, which is the potential's less what the bare slabs gain in DFT. Band edges are those of the unstrained bulk crystals in HSE06, plus any spin–orbit shift from r²SCAN in VASP, lined up by the atoms' potentials in each slab's middle, and followed to the interface along any field there.", "check_against_measurements": {"summary": "The valence offsets were compared with published measurements on 103 pairs, whatever face was measured, and the conduction offsets on 40, many of them derived from measured gaps. They were 0.91 and 0.93 eV off (root mean square). Half of the valence offsets were within 0.38 eV, but 19 missed by over 1 eV, and the worst by 3.9 eV. Sorted afterwards, those with a face that is said to be made neutral by a partly filled plane, or with a warning of a field, did no better than predicting no change, and those with a gap of over 6 eV were about 1.2 eV off. The work and the dipole are unchecked. About a fifth of the library was added after this comparison: most of its magnets, ordered alloys and semimetals, every crystal of over 24 atoms, and those with Pr, Nd or a noble gas.", "properties": {"valence offset": {"bar": "missed, with a mean error in a change of 0.92 eV, against a bar of 0.35 and 1.76 for predicting no change", "least_change_taken_as_resolved": "0.95 eV"}, "conduction offset": {"bar": "missed, with a mean error in a change of 0.70 eV, against a bar of 0.35 and 1.42 for predicting no change", "least_change_taken_as_resolved": "0.95 eV"}}}, "known_limit": "Our DFT code often warns that a k-mesh, which is shifted off Γ, lacks the crystal's symmetry. For 107 bulk crystals with that warning, the HSE06 gaps were within 0.1 eV of VASP's. Its effect on the slabs is untested.", "warnings": ["Only those faces of La₂SiO₅ that have small cells were tried, so it may have one of lower energy.", "Nothing tests how far the two crystals would react in time, or whether this interface could be grown. Other faces, endings or oxygen contents can give very different values."], "substrate": {"formula": "Ca2ZnN2", "space_group": "I4/mmm", "lattice_lengths_A": [3.563, 3.563, 12.53], "face": "(001)", "cells_in_the_ending": 1, "outer_planes_before_relaxing": "CaN, Zn at 2.0 Å", "on_the_relaxed_bare_face": "each element's outermost atom lies at a depth of 0.0 Å for Ca, 0.2 Å for N and 2.0 Å for Zn", "hse06_gap_eV": 1.6, "r2scan_rvv10_gap_without_spin_orbit_coupling_eV": 0.94, "spin_orbit_coupling_included": true, "bare_ionisation_energy_eV": 2.53, "bare_electron_affinity_eV": 0.93}, "film": {"formula": "La2SiO5", "space_group": "P2_1/c", "lattice_lengths_A": [9.279, 7.502, 7.012], "face": "(100)", "cells_in_the_ending": 1, "outer_planes_before_relaxing": "La₂O₂, O₂ at 0.4 Å, Si₂O₂ at 1.0 Å, O₄ at 2.6 Å", "on_the_relaxed_bare_face": "each element's outermost atom lies at a depth of 0.0 Å for O, 0.1 Å for La and 0.7 Å for Si", "note": "The lattice lengths are the unstrained crystal's, and the bare levels the strained film's.", "hse06_gap_eV": 6.24, "r2scan_rvv10_gap_without_spin_orbit_coupling_eV": 5.07, "spin_orbit_coupling_included": true, "bare_ionisation_energy_eV": 6.16, "bare_electron_affinity_eV": -0.08}, "fit": "1 cell of La₂SiO₅(100) on 4 of Ca₂ZnN₂(001), with [010] along [010], in 50.8 Å² and 176 atoms; the film is strained by +1.6% and −5.0% in the plane and +2.1% along its normal", "values": {"valence_offset_eV": -3.33, "conduction_offset_eV": 1.31, "work_of_separation_J_per_m2": 1.26, "shortest_distance_across_A": 2.47, "interface_dipole_eV": 0.3, "alignment": "straddling (type I), with the lower conduction edge in Ca₂ZnN₂ and the higher valence edge in Ca₂ZnN₂"}, "standard_errors": {}, "definitions": {"valence_offset_eV": "The film's valence edge less the substrate's.", "conduction_offset_eV": "The film's conduction edge less the substrate's.", "work_of_separation_J_per_m2": "The energy to part the interface into two relaxed slabs, with the film still strained.", "shortest_distance_across_A": "The shortest distance between an atom of the substrate and one of the film.", "interface_dipole_eV": "How far joining raises the film's levels against the substrate's, from where a common vacuum level puts them."}, "search": ["the learned potential PET-MAD, with D3's dispersion, relaxed 32 placings, and has a work of separation of 1.25 J/m² for this one", "Ca₂ZnN₂ ends, before relaxing and in one cell of its face, in CaN, Zn at 2.0 Å", "La₂SiO₅ ends, before relaxing and in one cell of its face, in La₂O₂, O₂ at 0.4 Å, Si₂O₂ at 1.0 Å, O₄ at 2.6 Å"], "other_endings": [], "bonding": "shortest distance across 2.47 Å (La–N, the film's atom first); contacts within 1.17 times their covalent radii and 0.7 Å of both atoms' shortest: La–N 3.9 per nm² at 2.47–2.53 Å, O–Ca 9.8 per nm² at 2.52–2.82 Å", "structure": {"cell_A": [[7.127, 0.0, 0.0], [0.0, 7.127, 0.0], [0.0, 0.0, 64.0]], "symbols": "Ca N Zn N Ca Ca N Zn N Ca Ca N Zn N Ca Ca N Zn N Ca Ca N Zn N Ca Ca N Zn N Ca Ca N Zn N Ca Ca N Zn N Ca Ca N Zn N Ca Ca N Zn N Ca Ca N Zn N Ca Ca N Zn N Ca Ca N Zn N Ca Ca N Zn N Ca Ca N Zn N Ca Ca N Zn N Ca O O La La O O Si Si O O O O O O La La La La O O O O O O Si Si O O La La O O O O La La O O Si Si O O O O O O La La La La O O O O O O Si Si O O La La O O O O La La O O Si Si O O O O O O La La La La O O O O O O Si Si O O La La O O", "substrate_atoms": 80, "positions_from_the_learned_potential_A": [[0.0, 0.0, 7.01], [1.78, 1.78, 7.25], [1.78, 1.78, 9.08], [1.78, 1.78, 10.9], [0.0, 7.13, 11.1], [1.78, 1.78, 13.27], [3.56, 3.56, 13.48], [0.0, 0.0, 15.31], [0.0, 0.0, 17.13], [1.78, 1.78, 17.35], [0.0, 0.0, 19.53], [1.78, 1.78, 19.75], [1.78, 1.78, 21.57], [1.78, 1.78, 23.4], [0.0, 0.0, 23.61], [1.79, 1.78, 25.79], [3.56, 3.56, 25.87], [0.08, 0.06, 27.72], [0.04, 0.08, 29.52], [1.87, 1.73, 30.24], [0.0, 3.56, 7.01], [1.78, 5.35, 7.25], [1.78, 5.35, 9.08], [1.78, 5.34, 10.9], [0.0, 3.56, 11.1], [1.78, 5.34, 13.27], [3.56, 7.13, 13.48], [0.0, 3.56, 15.31], [0.0, 3.56, 17.13], [1.78, 5.34, 17.35], [0.0, 3.56, 19.53], [1.78, 5.34, 19.75], [1.78, 5.34, 21.57], [1.78, 5.34, 23.4], [0.0, 3.56, 23.61], [1.78, 5.35, 25.79], [3.55, 7.12, 26.11], [0.09, 3.53, 27.95], [7.02, 3.56, 29.82], [1.81, 5.34, 30.25], [3.56, 0.0, 7.01], [5.34, 1.78, 7.25], [5.35, 1.78, 9.08], [5.35, 1.78, 10.9], [3.56, 7.13, 11.1], [5.34, 1.78, 13.27], [7.13, 3.56, 13.48], [3.56, 0.0, 15.31], [3.56, 0.0, 17.13], [5.34, 1.78, 17.35], [3.56, 0.0, 19.53], [5.34, 1.78, 19.75], [5.34, 1.78, 21.57], [5.34, 1.78, 23.4], [3.56, 0.0, 23.61], [5.34, 1.78, 25.78], [0.01, 3.56, 26.13], [3.54, 7.12, 27.93], [3.76, 7.11, 29.78], [5.27, 1.87, 29.6], [3.56, 3.56, 7.01], [5.34, 5.35, 7.25], [5.35, 5.35, 9.08], [5.35, 5.34, 10.9], [3.56, 3.56, 11.1], [5.34, 5.34, 13.27], [7.13, 7.13, 13.48], [3.56, 3.56, 15.31], [3.56, 3.56, 17.13], [5.34, 5.34, 17.35], [3.56, 3.56, 19.53], [5.34, 5.34, 19.75], [5.34, 5.34, 21.57], [5.34, 5.34, 23.4], [3.56, 3.56, 23.61], [5.35, 5.35, 25.78], [7.13, 7.13, 25.91], [3.5, 3.61, 27.67], [3.58, 3.65, 29.45], [5.43, 5.37, 29.5], [5.67, 3.26, 56.99], [5.32, 6.82, 56.97], [0.86, 3.36, 56.9], [2.99, 6.91, 56.9], [0.64, 1.0, 56.87], [3.21, 4.55, 56.9], [4.25, 3.45, 56.29], [6.74, 7.01, 56.28], [0.61, 5.68, 56.23], [3.26, 2.11, 56.24], [4.53, 3.7, 54.65], [6.45, 0.12, 54.63], [0.96, 3.31, 54.62], [2.89, 6.86, 54.62], [1.04, 5.63, 53.76], [2.82, 2.07, 53.78], [6.32, 2.36, 53.39], [4.65, 5.92, 53.37], [6.42, 4.62, 52.5], [4.56, 1.07, 52.52], [2.72, 4.34, 52.47], [1.15, 0.82, 52.49], [6.77, 2.21, 50.93], [4.14, 5.82, 50.92], [3.11, 4.54, 50.89], [0.76, 1.0, 50.92], [7.06, 6.84, 50.35], [4.05, 3.33, 50.32], [6.28, 4.45, 50.09], [4.73, 0.91, 50.09], [1.85, 4.69, 49.91], [2.01, 1.28, 49.94], [5.59, 6.27, 48.26], [5.43, 2.54, 48.23], [1.16, 6.5, 48.09], [2.7, 2.92, 48.08], [0.37, 4.11, 47.82], [3.39, 0.49, 47.86], [4.32, 6.41, 47.28], [6.67, 2.82, 47.26], [0.67, 1.62, 47.24], [3.3, 5.12, 47.25], [4.68, 6.63, 45.69], [6.31, 3.0, 45.67], [1.03, 6.34, 45.65], [2.84, 2.78, 45.63], [1.04, 1.47, 44.77], [2.84, 5.04, 44.79], [6.39, 5.36, 44.42], [4.6, 1.79, 44.4], [6.4, 0.5, 43.54], [4.6, 4.06, 43.55], [2.75, 0.21, 43.5], [1.13, 3.84, 43.53], [6.77, 5.22, 41.95], [4.14, 1.71, 41.93], [3.11, 0.42, 41.91], [0.76, 4.01, 41.93], [7.06, 2.72, 41.37], [4.05, 6.34, 41.34], [6.28, 0.34, 41.11], [4.73, 3.92, 41.11], [1.85, 0.57, 40.93], [2.01, 4.29, 40.96], [5.59, 2.15, 39.28], [5.43, 5.55, 39.25], [1.16, 2.38, 39.1], [2.7, 5.93, 39.1], [0.37, 7.12, 38.84], [3.39, 3.5, 38.87], [4.32, 2.3, 38.3], [6.67, 5.83, 38.28], [0.67, 4.63, 38.26], [3.3, 1.01, 38.27], [4.69, 2.5, 36.71], [6.31, 6.01, 36.69], [1.05, 2.22, 36.68], [2.87, 5.77, 36.66], [1.11, 4.46, 35.81], [2.81, 0.9, 35.82], [6.39, 1.23, 35.44], [4.62, 4.79, 35.38], [6.46, 3.52, 34.65], [4.56, 7.1, 34.6], [2.9, 3.12, 34.42], [1.04, 6.74, 34.52], [6.82, 1.16, 32.95], [4.2, 4.72, 32.86], [3.24, 3.38, 32.82], [0.67, 6.97, 32.91], [6.84, 5.8, 32.33], [4.24, 2.25, 32.16], [6.56, 3.48, 32.24], [4.48, 7.04, 32.21], [1.86, 3.55, 32.01], [2.02, 0.03, 32.07]], "relaxed_positions_A": [[0.0, 0.0, 7.01], [1.78, 1.78, 7.25], [1.78, 1.78, 9.08], [1.78, 1.78, 10.9], [0.0, 7.13, 11.1], [1.78, 1.78, 13.27], [3.56, 3.56, 13.48], [0.0, 0.0, 15.31], [0.0, 0.0, 17.13], [1.78, 1.78, 17.35], [0.0, 0.0, 19.53], [1.78, 1.78, 19.75], [1.78, 1.78, 21.57], [1.78, 1.78, 23.4], [0.0, 0.0, 23.61], [1.79, 1.78, 25.79], [3.56, 3.56, 25.88], [0.1, 0.06, 27.73], [0.08, 0.06, 29.52], [1.88, 1.75, 30.25], [0.0, 3.56, 7.01], [1.78, 5.35, 7.25], [1.78, 5.35, 9.08], [1.78, 5.34, 10.9], [0.0, 3.56, 11.1], [1.78, 5.34, 13.27], [3.56, 7.13, 13.48], [0.0, 3.56, 15.31], [0.0, 3.56, 17.13], [1.78, 5.34, 17.35], [0.0, 3.56, 19.53], [1.78, 5.34, 19.75], [1.78, 5.34, 21.57], [1.78, 5.34, 23.4], [0.0, 3.56, 23.61], [1.78, 5.35, 25.8], [3.56, 7.13, 26.12], [0.1, 3.53, 27.96], [7.02, 3.55, 29.82], [1.81, 5.35, 30.26], [3.56, 0.0, 7.01], [5.34, 1.78, 7.25], [5.35, 1.78, 9.08], [5.35, 1.78, 10.9], [3.56, 7.13, 11.1], [5.34, 1.78, 13.27], [7.13, 3.56, 13.48], [3.56, 0.0, 15.31], [3.56, 0.0, 17.13], [5.34, 1.78, 17.35], [3.56, 0.0, 19.53], [5.34, 1.78, 19.75], [5.34, 1.78, 21.57], [5.34, 1.78, 23.4], [3.56, 0.0, 23.61], [5.35, 1.78, 25.79], [0.02, 3.56, 26.14], [3.53, 7.1, 27.94], [3.78, 7.1, 29.8], [5.28, 1.86, 29.6], [3.56, 3.56, 7.01], [5.34, 5.35, 7.25], [5.35, 5.35, 9.08], [5.35, 5.34, 10.9], [3.56, 3.56, 11.1], [5.34, 5.34, 13.27], [7.13, 7.13, 13.48], [3.56, 3.56, 15.31], [3.56, 3.56, 17.13], [5.34, 5.34, 17.35], [3.56, 3.56, 19.53], [5.34, 5.34, 19.75], [5.34, 5.34, 21.57], [5.34, 5.34, 23.4], [3.56, 3.56, 23.61], [5.35, 5.35, 25.78], [7.13, 7.13, 25.91], [3.5, 3.61, 27.69], [3.57, 3.63, 29.47], [5.46, 5.38, 29.54], [5.66, 3.27, 57.02], [5.31, 6.82, 57.0], [0.85, 3.36, 56.93], [2.99, 6.91, 56.93], [0.64, 1.0, 56.9], [3.2, 4.56, 56.93], [4.24, 3.45, 56.32], [6.73, 7.01, 56.3], [0.6, 5.68, 56.26], [3.26, 2.11, 56.26], [4.52, 3.7, 54.68], [6.44, 0.12, 54.66], [0.96, 3.31, 54.65], [2.88, 6.86, 54.65], [1.03, 5.63, 53.79], [2.81, 2.07, 53.81], [6.32, 2.36, 53.42], [4.64, 5.93, 53.4], [6.41, 4.62, 52.53], [4.55, 1.07, 52.55], [2.72, 4.35, 52.5], [1.14, 0.82, 52.52], [6.76, 2.21, 50.96], [4.13, 5.83, 50.94], [3.11, 4.54, 50.92], [0.75, 1.0, 50.94], [7.06, 6.84, 50.38], [4.04, 3.33, 50.34], [6.27, 4.45, 50.11], [4.72, 0.91, 50.12], [1.84, 4.69, 49.94], [2.0, 1.28, 49.97], [5.58, 6.27, 48.28], [5.42, 2.54, 48.25], [1.15, 6.5, 48.11], [2.69, 2.92, 48.1], [0.36, 4.11, 47.85], [3.38, 0.49, 47.88], [4.32, 6.42, 47.3], [6.67, 2.82, 47.28], [0.66, 1.62, 47.27], [3.3, 5.13, 47.28], [4.68, 6.63, 45.71], [6.3, 3.0, 45.69], [1.03, 6.34, 45.68], [2.83, 2.78, 45.66], [1.04, 1.47, 44.8], [2.83, 5.04, 44.82], [6.38, 5.36, 44.45], [4.59, 1.79, 44.42], [6.4, 0.5, 43.57], [4.59, 4.06, 43.58], [2.74, 0.21, 43.53], [1.12, 3.84, 43.55], [6.76, 5.22, 41.98], [4.13, 1.71, 41.96], [3.11, 0.42, 41.94], [0.75, 4.01, 41.96], [7.06, 2.72, 41.4], [4.04, 6.34, 41.36], [6.27, 0.34, 41.13], [4.72, 3.92, 41.14], [1.84, 0.57, 40.96], [2.0, 4.29, 40.99], [5.58, 2.15, 39.3], [5.42, 5.55, 39.27], [1.15, 2.38, 39.13], [2.69, 5.93, 39.12], [0.36, 7.12, 38.87], [3.38, 3.5, 38.9], [4.32, 2.3, 38.32], [6.67, 5.84, 38.3], [0.66, 4.63, 38.28], [3.3, 1.01, 38.3], [4.68, 2.5, 36.73], [6.3, 6.01, 36.71], [1.02, 2.22, 36.7], [2.87, 5.77, 36.68], [1.09, 4.47, 35.84], [2.8, 0.91, 35.85], [6.38, 1.23, 35.45], [4.62, 4.79, 35.4], [6.46, 3.52, 34.66], [4.54, 7.1, 34.63], [2.89, 3.12, 34.46], [1.02, 6.73, 34.53], [6.8, 1.16, 32.96], [4.19, 4.71, 32.89], [3.23, 3.38, 32.85], [0.65, 6.96, 32.93], [6.81, 5.8, 32.32], [4.21, 2.25, 32.19], [6.56, 3.47, 32.25], [4.45, 7.03, 32.24], [1.85, 3.55, 32.04], [2.01, 0.02, 32.08]], "largest_force_eV_per_A": 0.032}, "run_times": ["structure search with the learned potential PET-MAD and D3 (176 atoms): 514 s on 16 vCPUs (AMD EPYC).", "r²SCAN+rVV10 potentials and edges of a bulk crystal in our DFT code, 2 runs (5 to 32 atoms): 7 to 19 s each on 16 vCPUs (Intel Xeon).", "HSE06 band edges of a bulk crystal in our DFT code (5 atoms): 6 s on 16 vCPUs (AMD EPYC).", "HSE06 band edges of a bulk crystal in our DFT code (32 atoms): 12 s on 60 vCPUs (AMD EPYC).", "r²SCAN+rVV10 relaxation of a slab in our DFT code, 3 runs (80 to 176 atoms): 38 to 154 s each on 16 vCPUs (AMD EPYC).", "r²SCAN+rVV10 single point of a slab in our DFT code, 3 runs (80 to 176 atoms): 107 to 468 s each on 16 vCPUs (Intel Xeon)."]}